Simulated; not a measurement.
{"material": "Pcca BiGaO₃(100) on Fm-3m Cs₂PtCl₆(100)", "family": "junctions of semiconductors and insulators", "design": {"substrate": "Cs2PtCl6", "film": "BiGaO3", "fit": 1}, "method": "One abrupt interface between two stoichiometric slabs in vacuum, at 0 K, with the film strained to the substrate. Indices are on the axes of each space group's standard setting. Each crystal was relaxed beforehand in r²SCAN+rVV10 in VASP. The learned potential PET-MAD ranked its faces and endings, and with D3 chose the arrangement, and but for magnetic metals and some other magnets set the film's thinning and inner displacements and each slab's far face, which DFT holds as they are. r²SCAN+rVV10 in our DFT code (PAW, 480 eV, dipole correction) relaxed up to 6 Å on each side of the interface, and the same atoms of each slab alone, for up to three pairs of endings. The values are those of the pair with the highest work of separation less the cost of its two cuts, which is the potential's less what the bare slabs gain in DFT. Band edges are those of the unstrained bulk crystals in HSE06, plus any spin–orbit shift from r²SCAN in VASP, lined up by the atoms' potentials in each slab's middle, and followed to the interface along any field there.", "check_against_measurements": {"summary": "The valence offsets were compared with published measurements on 103 pairs, whatever face was measured, and the conduction offsets on 40, many of them derived from measured gaps. They were 0.91 and 0.93 eV off (root mean square). Half of the valence offsets were within 0.38 eV, but 19 missed by over 1 eV, and the worst by 3.9 eV. Sorted afterwards, those with a face that is said to be made neutral by a partly filled plane, or with a warning of a field, did no better than predicting no change, and those with a gap of over 6 eV were about 1.2 eV off. The work and the dipole are unchecked. About a fifth of the library was added after this comparison: most of its magnets, ordered alloys and semimetals, every crystal of over 24 atoms, and those with Pr, Nd or a noble gas.", "properties": {"valence offset": {"bar": "missed, with a mean error in a change of 0.92 eV, against a bar of 0.35 and 1.76 for predicting no change", "least_change_taken_as_resolved": "0.95 eV"}, "conduction offset": {"bar": "missed, with a mean error in a change of 0.70 eV, against a bar of 0.35 and 1.42 for predicting no change", "least_change_taken_as_resolved": "0.95 eV"}}}, "known_limit": "Our DFT code often warns that a k-mesh, which is shifted off Γ, lacks the crystal's symmetry. For 107 bulk crystals with that warning, the HSE06 gaps were within 0.1 eV of VASP's. Its effect on the slabs is untested.", "warnings": ["Nothing tests how far the two crystals would react in time, or whether this interface could be grown. Other faces, endings or oxygen contents can give very different values."], "caution": "Some of these results are doubtful; see the notes after them.", "substrate": {"formula": "Cs2PtCl6", "space_group": "Fm-3m", "lattice_lengths_A": [10.153, 10.153, 10.153], "face": "(100)", "cells_in_the_ending": 1, "outer_planes_before_relaxing": "CsCl, PtCl₄ at 2.5 Å (the cut goes through a plane of Cs₂Cl₂, and leaves it partly filled, with CsCl)", "on_the_relaxed_bare_face": "each element's outermost atom lies at a depth of 0.0 Å for Cl, 0.1 Å for Cs and 2.3 Å for Pt", "hse06_gap_eV": 3.15, "r2scan_rvv10_gap_without_spin_orbit_coupling_eV": 2.18, "spin_orbit_coupling_included": true, "bare_ionisation_energy_eV": 6.24, "bare_electron_affinity_eV": 3.09}, "film": {"formula": "BiGaO3", "space_group": "Pcca", "lattice_lengths_A": [5.413, 5.143, 9.878], "face": "(100)", "cells_in_the_ending": 1, "outer_planes_before_relaxing": "O, O₂ at 0.5 Å, Bi₂Ga₂ at 1.4 Å, O₂ at 2.2 Å (the cut goes through a plane of O₂, and leaves it partly filled, with O)", "on_the_relaxed_bare_face": "each element's outermost atom lies at a depth of 0.0 Å for Bi, 0.1 Å for O and 1.3 Å for Ga", "note": "The lattice lengths are the unstrained crystal's, and the bare levels the strained film's.", "hse06_gap_eV": 2.94, "r2scan_rvv10_gap_without_spin_orbit_coupling_eV": 2.34, "spin_orbit_coupling_included": true, "bare_ionisation_energy_eV": 6.12, "bare_electron_affinity_eV": 3.18}, "fit": "2 cells of BiGaO₃(100) on 2 of Cs₂PtCl₆(100), with [010] along [001], in 103.1 Å² and 212 atoms; the film is strained by +2.8% and −1.3% in the plane and +0.3% along its normal", "values": {"valence_offset_eV": 0.09, "conduction_offset_eV": -0.12, "work_of_separation_J_per_m2": 0.22, "shortest_distance_across_A": 2.89, "interface_dipole_eV": -0.03, "alignment": "between types I and II, as the two valence edges are nearly level"}, "standard_errors": {}, "definitions": {"valence_offset_eV": "The film's valence edge less the substrate's.", "conduction_offset_eV": "The film's conduction edge less the substrate's.", "work_of_separation_J_per_m2": "The energy to part the interface into two relaxed slabs, with the film still strained.", "shortest_distance_across_A": "The shortest distance between an atom of the substrate and one of the film.", "interface_dipole_eV": "How far joining raises the film's levels against the substrate's, from where a common vacuum level puts them."}, "search": ["the learned potential PET-MAD, with D3's dispersion, relaxed 32 placings, and has a work of separation of 0.19 J/m² for this one", "Cs₂PtCl₆ ends, before relaxing and in one cell of its face, in CsCl, PtCl₄ at 2.5 Å (the cut goes through a plane of Cs₂Cl₂, and leaves it partly filled, with CsCl)", "BiGaO₃ ends, before relaxing and in one cell of its face, in O, O₂ at 0.5 Å, Bi₂Ga₂ at 1.4 Å, O₂ at 2.2 Å (the cut goes through a plane of O₂, and leaves it partly filled, with O)"], "other_endings": [], "bonding": "shortest distance across 2.89 Å (O–Cs, the film's atom first); contacts within 1.17 times their covalent radii and 0.7 Å of both atoms' shortest: O–Cs 3.9 per nm² at 2.89–3.39 Å, Bi–Cl 1.0 per nm² at 2.92 Å", "structure": {"cell_A": [[7.179, 7.179, 0.0], [-7.179, 7.179, 0.0], [0.0, 0.0, 53.76]], "symbols": "Cs Cl Pt Cl Cl Cl Cl Cl Cs Cs Cl Pt Cl Cl Cl Cl Cl Cs Cs Cl Pt Cl Cl Cl Cl Cl Cs Cs Cl Pt Cl Cl Cl Cl Cl Cs Cs Cl Pt Cl Cl Cl Cl Cl Cs Cs Cl Pt Cl Cl Cl Cl Cl Cs Cs Cl Pt Cl Cl Cl Cl Cl Cs Cs Cl Pt Cl Cl Cl Cl Cl Cs O O O Bi Bi Ga Ga O O O O O O Bi Bi Ga Ga O O O O O O Bi Bi Ga Ga O O O O O O Bi Bi Ga Ga O O O O O O Bi Bi Ga Ga O O O O O O Bi Bi Ga Ga O O O O O O Bi Bi Ga Ga O O O O O O Bi Bi Ga Ga O O O O O O Bi Bi Ga Ga O O O O O O Bi Bi Ga Ga O O O O O O Bi Bi Ga Ga O O O O O O Bi Bi Ga Ga O O O O O O Bi Bi Ga Ga O O O O O O Bi Bi Ga Ga O O O", "substrate_atoms": 72, "positions_from_the_learned_potential_A": [[-3.6, 7.18, 6.78], [-3.59, 10.76, 6.67], [-3.59, 10.76, 9.02], [1.93, 5.23, 9.03], [-1.93, 9.12, 9.03], [1.93, 1.93, 9.03], [-1.93, 12.42, 9.03], [-3.59, 10.77, 11.35], [0.0, 3.59, 11.57], [-3.59, 7.17, 11.63], [-0.0, 14.36, 11.83], [0.0, 0.0, 14.17], [-1.65, 8.83, 14.17], [1.65, 5.53, 14.17], [5.53, 5.53, 14.17], [1.65, 1.65, 14.17], [0.0, 0.0, 16.51], [-3.59, 7.18, 16.71], [0.0, 3.59, 16.71], [3.59, 3.59, 16.91], [3.59, 3.59, 19.24], [1.94, 5.24, 19.24], [-1.94, 9.12, 19.24], [-5.24, 9.12, 19.24], [5.24, 5.24, 19.24], [-3.59, 10.76, 21.58], [0.02, 3.61, 21.78], [-3.58, 7.16, 21.88], [0.05, 14.31, 21.99], [7.03, 7.14, 24.3], [-1.69, 8.83, 24.45], [1.72, 5.62, 24.43], [5.38, 5.49, 24.2], [-5.59, 8.71, 24.41], [0.02, 7.19, 26.88], [0.03, 3.58, 26.5], [3.58, 7.18, 6.78], [3.59, 10.76, 6.67], [3.59, 10.76, 9.02], [1.93, 12.41, 9.03], [-1.93, 1.94, 9.03], [1.93, 9.11, 9.03], [-1.93, 5.24, 9.03], [-3.59, 3.59, 11.35], [0.0, 10.77, 11.57], [3.59, 7.17, 11.63], [-0.0, 7.18, 11.83], [0.0, 7.18, 14.17], [-1.65, 1.65, 14.17], [1.65, 12.7, 14.17], [-1.65, 5.53, 14.17], [1.65, 8.83, 14.17], [0.0, 7.18, 16.51], [3.59, 7.18, 16.71], [-0.0, 10.77, 16.71], [3.59, 10.77, 16.91], [3.59, 10.77, 19.24], [1.94, 12.42, 19.24], [5.24, 9.12, 19.24], [1.94, 9.12, 19.24], [-1.94, 5.24, 19.24], [-3.59, 3.6, 21.58], [-0.0, 10.75, 21.79], [3.55, 7.19, 21.78], [0.02, 7.24, 22.17], [0.02, 7.23, 24.49], [5.44, 8.85, 24.14], [1.5, 12.67, 24.48], [-1.64, 5.57, 24.42], [1.64, 8.91, 24.54], [6.61, 7.18, 26.61], [-0.23, 10.78, 26.75], [1.64, 3.0, 46.95], [0.93, 5.96, 46.96], [-3.83, 7.84, 47.09], [0.88, 7.84, 46.18], [-2.21, 11.75, 46.65], [-2.99, 8.25, 45.55], [0.98, 4.41, 46.04], [-0.76, 4.09, 45.39], [-1.88, 9.65, 45.38], [-2.36, 6.75, 44.68], [1.99, 4.42, 44.47], [0.52, 7.02, 44.21], [-4.63, 8.59, 44.46], [2.57, 6.5, 43.45], [-0.98, 10.03, 43.41], [2.53, 3.0, 43.41], [-1.07, 6.53, 43.38], [-1.3, 4.93, 42.54], [-2.98, 10.56, 42.71], [-1.31, 7.84, 42.06], [1.35, 3.13, 41.97], [1.34, 6.12, 41.53], [-4.18, 7.77, 41.54], [1.0, 8.11, 40.71], [-2.58, 11.7, 40.71], [-2.57, 8.09, 40.71], [1.02, 4.5, 40.71], [-0.59, 4.2, 39.87], [-2.26, 9.71, 39.88], [-2.32, 6.84, 39.33], [2.3, 4.2, 39.38], [0.57, 6.85, 38.83], [-4.95, 8.51, 38.81], [2.57, 6.52, 37.99], [-1.03, 10.11, 37.99], [2.55, 2.96, 38.0], [-1.04, 6.55, 37.99], [-1.35, 4.92, 37.17], [-3.02, 10.43, 37.15], [-1.29, 7.8, 36.62], [1.27, 3.25, 36.66], [1.34, 6.12, 36.1], [-4.18, 7.77, 36.11], [1.0, 8.11, 35.28], [-2.58, 11.7, 35.28], [-2.57, 8.09, 35.28], [1.02, 4.5, 35.28], [-0.59, 4.2, 34.44], [-2.26, 9.71, 34.45], [-2.31, 6.79, 34.0], [2.43, 4.19, 34.08], [0.59, 6.92, 33.34], [-5.15, 8.56, 33.23], [2.61, 6.63, 32.47], [-0.92, 10.08, 32.56], [2.45, 3.07, 32.61], [-1.08, 6.63, 32.63], [-1.56, 5.03, 31.82], [-3.2, 10.19, 31.48], [-1.44, 7.89, 31.33], [1.05, 3.83, 31.68], [1.64, 6.31, 30.39], [-4.32, 7.48, 30.42], [1.78, 8.2, 29.49], [-2.91, 11.38, 29.51], [-2.84, 8.54, 30.38], [1.01, 4.57, 29.98], [-0.57, 4.65, 29.13], [-2.43, 9.48, 28.88], [2.3, 3.74, 29.02], [5.23, 6.59, 46.95], [4.52, 9.55, 46.96], [-0.24, 11.43, 47.09], [-2.7, 4.25, 46.18], [-5.8, 8.16, 46.65], [0.6, 11.84, 45.55], [4.57, 8.0, 46.04], [2.83, 7.67, 45.39], [-5.47, 6.06, 45.38], [1.23, 10.34, 44.68], [5.58, 8.01, 44.47], [-3.07, 3.43, 44.21], [-1.04, 12.18, 44.46], [-1.02, 2.91, 43.45], [-4.57, 6.44, 43.41], [6.12, 6.59, 43.41], [2.52, 10.12, 43.38], [2.29, 8.52, 42.54], [-6.57, 6.97, 42.71], [2.28, 11.43, 42.06], [4.94, 6.72, 41.97], [-2.25, 2.53, 41.53], [-0.59, 11.36, 41.54], [-2.58, 4.52, 40.71], [-6.17, 8.11, 40.71], [1.02, 11.67, 40.71], [4.61, 8.09, 40.71], [3.0, 7.79, 39.87], [-5.85, 6.12, 39.88], [1.27, 10.43, 39.33], [5.89, 7.79, 39.38], [-3.02, 3.26, 38.83], [-1.36, 12.1, 38.81], [-1.02, 2.93, 37.99], [-4.62, 6.52, 37.99], [6.14, 6.55, 38.0], [2.55, 10.14, 37.99], [2.24, 8.51, 37.17], [-6.61, 6.84, 37.15], [2.3, 11.39, 36.62], [4.86, 6.84, 36.66], [-2.25, 2.53, 36.1], [-0.59, 11.36, 36.11], [-2.58, 4.52, 35.28], [-6.17, 8.11, 35.28], [1.02, 11.67, 35.28], [4.61, 8.09, 35.28], [3.0, 7.79, 34.44], [-5.85, 6.12, 34.45], [1.24, 10.46, 33.84], [5.99, 7.74, 34.06], [-3.01, 3.22, 33.46], [-1.53, 12.04, 33.29], [-0.99, 2.99, 32.53], [-4.64, 6.57, 32.53], [6.11, 6.53, 32.66], [2.6, 10.2, 32.54], [2.23, 8.62, 31.63], [0.53, 13.56, 31.74], [2.36, 11.52, 31.26], [4.83, 7.09, 31.46], [-2.35, 2.76, 30.68], [-0.63, 11.03, 30.61], [-2.46, 4.71, 29.9], [-5.76, 7.66, 28.64], [0.77, 12.16, 30.49], [5.13, 8.2, 29.99], [3.7, 7.92, 28.89], [1.11, 12.8, 28.84], [-0.29, 1.15, 29.57]], "relaxed_positions_A": [[-3.6, 7.18, 6.78], [-3.59, 10.76, 6.67], [-3.59, 10.76, 9.02], [1.93, 5.23, 9.03], [-1.93, 9.12, 9.03], [1.93, 1.93, 9.03], [-1.93, 12.42, 9.03], [-3.59, 10.77, 11.35], [0.0, 3.59, 11.57], [-3.59, 7.17, 11.63], [-0.0, 14.36, 11.83], [0.0, 0.0, 14.17], [-1.65, 8.83, 14.17], [1.65, 5.53, 14.17], [5.53, 5.53, 14.17], [1.65, 1.65, 14.17], [0.0, 0.0, 16.51], [-3.59, 7.18, 16.71], [0.0, 3.59, 16.71], [3.59, 3.59, 16.91], [3.59, 3.59, 19.24], [1.94, 5.24, 19.24], [-1.94, 9.12, 19.24], [-5.24, 9.12, 19.24], [5.24, 5.24, 19.24], [-3.59, 10.76, 21.58], [0.02, 3.62, 21.78], [-3.59, 7.16, 21.85], [0.05, 14.31, 21.93], [7.04, 7.15, 24.25], [-1.7, 8.83, 24.41], [1.69, 5.61, 24.38], [5.39, 5.5, 24.16], [-5.6, 8.73, 24.36], [0.0, 7.19, 26.79], [0.04, 3.57, 26.52], [3.58, 7.18, 6.78], [3.59, 10.76, 6.67], [3.59, 10.76, 9.02], [1.93, 12.41, 9.03], [-1.93, 1.94, 9.03], [1.93, 9.11, 9.03], [-1.93, 5.24, 9.03], [-3.59, 3.59, 11.35], [0.0, 10.77, 11.57], [3.59, 7.17, 11.63], [-0.0, 7.18, 11.83], [0.0, 7.18, 14.17], [-1.65, 1.65, 14.17], [1.65, 12.7, 14.17], [-1.65, 5.53, 14.17], [1.65, 8.83, 14.17], [0.0, 7.18, 16.51], [3.59, 7.18, 16.71], [0.0, 10.77, 16.71], [3.59, 10.77, 16.91], [3.59, 10.77, 19.24], [1.94, 12.42, 19.24], [5.24, 9.12, 19.24], [1.94, 9.12, 19.24], [-1.94, 5.24, 19.24], [-3.59, 3.6, 21.58], [-0.0, 10.75, 21.79], [3.53, 7.19, 21.76], [-0.01, 7.22, 22.1], [-0.0, 7.22, 24.43], [5.44, 8.85, 24.1], [1.5, 12.67, 24.42], [-1.65, 5.56, 24.39], [1.63, 8.89, 24.43], [6.67, 7.18, 26.56], [-0.18, 10.79, 26.73], [1.64, 3.01, 46.94], [0.93, 5.97, 46.95], [-3.82, 7.85, 47.09], [0.89, 7.84, 46.17], [-2.21, 11.76, 46.64], [-2.98, 8.26, 45.54], [0.99, 4.41, 46.04], [-0.75, 4.09, 45.38], [-1.87, 9.66, 45.37], [-2.36, 6.76, 44.68], [2.0, 4.43, 44.46], [0.52, 7.03, 44.2], [-4.62, 8.59, 44.45], [2.57, 6.51, 43.44], [-0.98, 10.04, 43.4], [2.54, 3.01, 43.4], [-1.06, 6.54, 43.37], [-1.3, 4.94, 42.53], [-2.97, 10.56, 42.7], [-1.3, 7.85, 42.05], [1.35, 3.14, 41.97], [1.35, 6.13, 41.52], [-4.18, 7.78, 41.53], [1.01, 8.11, 40.7], [-2.58, 11.7, 40.7], [-2.56, 8.09, 40.7], [1.03, 4.5, 40.7], [-0.59, 4.2, 39.86], [-2.26, 9.72, 39.87], [-2.31, 6.84, 39.32], [2.3, 4.21, 39.37], [0.58, 6.86, 38.82], [-4.95, 8.52, 38.81], [2.57, 6.53, 37.99], [-1.02, 10.12, 37.99], [2.55, 2.96, 37.99], [-1.04, 6.55, 37.98], [-1.35, 4.93, 37.16], [-3.01, 10.44, 37.14], [-1.29, 7.8, 36.61], [1.28, 3.26, 36.65], [1.35, 6.13, 36.09], [-4.18, 7.78, 36.1], [1.01, 8.11, 35.27], [-2.58, 11.7, 35.27], [-2.56, 8.09, 35.27], [1.03, 4.5, 35.28], [-0.59, 4.2, 34.43], [-2.26, 9.72, 34.44], [-2.31, 6.82, 33.96], [2.43, 4.19, 34.07], [0.6, 6.9, 33.34], [-5.13, 8.56, 33.23], [2.62, 6.6, 32.5], [-0.9, 10.1, 32.56], [2.47, 3.06, 32.61], [-1.07, 6.63, 32.61], [-1.56, 5.03, 31.82], [-3.18, 10.2, 31.48], [-1.4, 7.87, 31.29], [1.06, 3.82, 31.68], [1.66, 6.29, 30.4], [-4.31, 7.51, 30.43], [1.76, 8.2, 29.55], [-2.91, 11.38, 29.51], [-2.81, 8.55, 30.37], [1.01, 4.56, 29.98], [-0.56, 4.66, 29.12], [-2.41, 9.49, 28.88], [2.3, 3.7, 29.04], [5.23, 6.6, 46.94], [4.52, 9.56, 46.95], [-0.23, 11.44, 47.09], [-2.7, 4.25, 46.17], [-5.8, 8.17, 46.64], [0.61, 11.85, 45.54], [4.58, 8.0, 46.04], [2.84, 7.68, 45.38], [-5.46, 6.07, 45.37], [1.23, 10.35, 44.68], [5.59, 8.02, 44.46], [-3.07, 3.44, 44.2], [-1.03, 12.18, 44.45], [-1.02, 2.92, 43.44], [-4.57, 6.45, 43.4], [6.13, 6.6, 43.4], [2.53, 10.13, 43.37], [2.29, 8.53, 42.53], [-6.56, 6.98, 42.7], [2.29, 11.44, 42.05], [4.94, 6.73, 41.97], [-2.24, 2.54, 41.52], [-0.59, 11.37, 41.53], [-2.58, 4.52, 40.7], [-6.17, 8.11, 40.7], [1.03, 11.68, 40.7], [4.62, 8.09, 40.7], [3.0, 7.79, 39.86], [-5.85, 6.13, 39.87], [1.28, 10.43, 39.32], [5.89, 7.8, 39.37], [-3.01, 3.27, 38.82], [-1.36, 12.11, 38.81], [-1.02, 2.94, 37.99], [-4.61, 6.53, 37.99], [6.14, 6.55, 37.99], [2.55, 10.14, 37.98], [2.24, 8.52, 37.16], [-6.6, 6.85, 37.14], [2.3, 11.39, 36.61], [4.87, 6.85, 36.65], [-2.24, 2.54, 36.09], [-0.59, 11.37, 36.1], [-2.58, 4.52, 35.27], [-6.17, 8.11, 35.27], [1.03, 11.68, 35.27], [4.62, 8.09, 35.28], [3.0, 7.79, 34.43], [-5.85, 6.13, 34.44], [1.25, 10.47, 33.82], [5.98, 7.75, 34.04], [-3.0, 3.21, 33.46], [-1.5, 12.04, 33.29], [-0.99, 2.98, 32.53], [-4.63, 6.57, 32.54], [6.13, 6.53, 32.65], [2.61, 10.2, 32.54], [2.23, 8.6, 31.66], [0.55, 13.57, 31.73], [2.37, 11.49, 31.24], [4.84, 7.06, 31.44], [-2.34, 2.76, 30.68], [-0.62, 11.04, 30.61], [-2.46, 4.71, 29.91], [-5.75, 7.68, 28.67], [0.79, 12.16, 30.48], [5.12, 8.21, 29.99], [3.67, 7.97, 28.91], [1.13, 12.82, 28.84], [-0.31, 1.15, 29.54]], "largest_force_eV_per_A": 0.053}, "notes_on_the_results": {"warnings": ["Cs₂PtCl₆'s bare levels, and so the dipole, are those of its partly filled plane, and may be far from a real surface's. So may the line-up, where the crystals hardly bond.", "BiGaO₃'s bare levels, and so the dipole, are those of its partly filled plane, and may be far from a real surface's. So may the line-up, where the crystals hardly bond.", "The joined cell has rearranged, moving an atom of O in BiGaO₃ by 1.5 Å, and another search could end elsewhere.", "Alone, the slab of BiGaO₃ has rearranged, moving an atom of Bi by 1.3 Å, much as in the joined cell. Its bare levels are that slab's, and the work is measured against it."]}, "run_times": ["structure search with the learned potential PET-MAD and D3 (212 atoms): 728 s on 16 vCPUs (Intel Xeon).", "r²SCAN+rVV10 potentials and edges of a bulk crystal in our DFT code, 2 runs (9 to 20 atoms): 7 to 8 s each on 16 vCPUs (AMD EPYC).", "HSE06 band edges of a bulk crystal in our DFT code (9 atoms): 10 s on 16 vCPUs (AMD EPYC).", "HSE06 band edges of a bulk crystal in our DFT code (20 atoms): 26 s on 60 vCPUs (AMD EPYC).", "r²SCAN+rVV10 relaxation of a slab in our DFT code, 3 runs (72 to 212 atoms): 33 to 1,077 s each on 16 vCPUs (Intel Xeon).", "r²SCAN+rVV10 single point of a slab in our DFT code, 3 runs (72 to 212 atoms): 26 to 267 s each on 16 vCPUs (Intel Xeon)."]}